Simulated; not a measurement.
{"series": "Ions by the loss of X from Al(NHMe)X, in the gas", "what_changes": "the ligand X", "about": "These values are gathered from the members' own records, and the series may have further members that aren't given here. A pair of members is compared in the methods that have both. The methods disagree on it if two put it in opposite orders, each by more than any stated margin, and it's otherwise too close to tell if one is within that margin. Signs are counted likewise. A percentage is null where the mean size is within the margin. Agreement between methods doesn't show that they're right.", "quantities": [{"quantity": "the threshold at 0 K of dissociative attachment, with the electron on what is lost, in eV", "methods_and_checks": ["A threshold is the least energy that an electron has to bring for the parts at rest, with no barrier or resonance calculated, and a negative one means that the step gives out energy. Single points in PySCF, in a triple-zeta basis with diffuse functions (quadruple zeta for CCSD(T)), on ωB97X-D3(BJ) structures, with a shared spin–orbit shift and, unless the value is vertical, zero-point energy. A member may never have been made. Each ion has the lowest form that any start reached. Other isomers weren't searched for, and may lie lower. Thresholds of attachment aren't checked against measurements."], "members": [{"member": "e⁻ + AlH(NHMe) → Al(NHMe) + H⁻ (X = H)", "ωB97M-V": 0.88, "PBE0-D3(BJ)": 1.24, "r²SCAN-D4": 1.34, "B2GP-PLYP-D3(BJ)": 1.26, "CCSD(T)": 1.05}, {"member": "e⁻ + AlMe(NHMe) → Al(NHMe) + CH3⁻ (X = Me)", "ωB97M-V": 1.51, "PBE0-D3(BJ)": 1.86, "r²SCAN-D4": 1.93, "B2GP-PLYP-D3(BJ)": 1.72, "CCSD(T)": 1.6}, {"member": "e⁻ + AlCl(NHMe) → Al(NHMe) + Cl⁻ (X = Cl)", "ωB97M-V": -0.37, "PBE0-D3(BJ)": -0.07, "r²SCAN-D4": 0.09, "B2GP-PLYP-D3(BJ)": -0.15, "CCSD(T)": -0.22}], "agreement": {"margin": 0.05, "all methods": {"on_each_member's_sign": {"agree": 2, "disagree": 1}, "on_each_pair's_order": {"agree": 3, "disagree": 0}}, "PBE0-D3(BJ) against ωB97M-V": {"on_each_member's_sign": {"agree": 3, "disagree": 0}, "on_each_pair's_order": {"agree": 3, "disagree": 0}, "mean_difference": 0.337, "mean_absolute_difference_as_percent_of_the_mean_size": 36.6, "mean_absolute_difference_in_changes_between_members_as_percent_of_their_mean_size": 3.2}, "r²SCAN-D4 against ωB97M-V": {"on_each_member's_sign": {"agree": 2, "disagree": 1}, "on_each_pair's_order": {"agree": 3, "disagree": 0}, "mean_difference": 0.447, "mean_absolute_difference_as_percent_of_the_mean_size": 48.6, "mean_absolute_difference_in_changes_between_members_as_percent_of_their_mean_size": 2.1}, "B2GP-PLYP-D3(BJ) against ωB97M-V": {"on_each_member's_sign": {"agree": 3, "disagree": 0}, "on_each_pair's_order": {"agree": 3, "disagree": 0}, "mean_difference": 0.27, "mean_absolute_difference_as_percent_of_the_mean_size": 29.3, "mean_absolute_difference_in_changes_between_members_as_percent_of_their_mean_size": 9.0}, "CCSD(T) against ωB97M-V": {"on_each_member's_sign": {"agree": 3, "disagree": 0}, "on_each_pair's_order": {"agree": 3, "disagree": 0}, "mean_difference": 0.137, "mean_absolute_difference_as_percent_of_the_mean_size": 14.9, "mean_absolute_difference_in_changes_between_members_as_percent_of_their_mean_size": 4.3}}}]}